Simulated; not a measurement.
{"formula": "Zr2V12P7", "space_group": "P-6", "property": "orbital make-up of the electronic states", "method": {"name": "r²SCAN, with Löwdin's projections of the states", "program": "our DFT code", "known_error": "In our tests on 61 crystals, our DFT code and VASP agreed within 0.05 eV on a centre and 1 point on a share nine times in ten, but another choice of orbitals often changes a share by 10 to 60% of itself, and typically moves a centre by 0.1 eV, or by 0.3 for an early metal's d and 0.7 for a metal's p."}, "notes": ["Our DFT code projects the states on free atoms' orbitals, made orthogonal by Löwdin's method, and our own script averages over energy, so counts and shares are approximate.", "A shell's centre is the mean energy of the middle 80% of its filled states, over all its element's atoms, and its marks are the means around their 10% and 90% points. Its count includes its share of the bonds, so a formally empty shell has one too.", "Energies are from the Fermi level, and states are counted down to −17 eV. A shell may have gaps between its marks, so its centre is a mean and needn't be a level. Weight in a distant band can pull a mark far out, and the centre too.", "Densities of states are of both spins, and are converged to about 5%, except beside narrow peaks and in dips. Those at the Fermi level are averaged over about 0.1 eV, so beside a steep edge they take in its tail.", "The rest of the states lies in shells that aren't named, such as most elements' outer s, or in no orbital, as between the atoms. Most metals' empty p shells aren't projected on, so their neighbours' counts and shares take in part of that weight."], "caution": "The crystal's structure or ground state is in some doubt; see the notes after the results.", "structure": {"cell": {"a": 9.94, "c": 3.291}, "sites": [["Zr", "1a", 0, 0, 0], ["Zr", "1d", "1/3", "2/3", 0.5], ["V", "3j", 0.102, 0.3811, 0], ["V", "3j", 0.3899, 0.2237, 0], ["V", "3k", 0.0551, 0.7647, 0.5], ["V", "3k", 0.5364, 0.1232, 0.5], ["P", "1e", "2/3", "1/3", 0], ["P", "3j", 0.0843, 0.6089, 0], ["P", "3k", 0.2386, 0.0421, 0.5]], "relaxed_in": "r²SCAN", "starting_structure": "a guess, made by putting other elements into another crystal's structure, and relaxing or resizing it with learned potentials"}, "values": {"filled_shells": {"Zr 4d": {"electrons_per_atom": 3.2, "centre_eV": -3.04, "lower_mark_eV": -7.8, "upper_mark_eV": -0.7}, "V 3d": {"electrons_per_atom": 4.1, "centre_eV": -2.2, "lower_mark_eV": -5.4, "upper_mark_eV": -0.5}, "P 3p": {"electrons_per_atom": 3.7, "centre_eV": -5.03, "lower_mark_eV": -6.6, "upper_mark_eV": -3.1}}, "states_at_the_fermi_level_per_eV_per_atom": 0.52, "mean_states_per_eV_per_atom_in_ranges_from_the_fermi_level": {"−1.5 to 0 eV": 0.62, "−0.3 to 0 eV": 0.57, "0 to 0.3 eV": 0.49, "0 to 1.5 eV": 0.97}, "shares_at_the_fermi_level_percent": {"V 3d": 80, "Zr 4d": 9, "P 3p": 5, "the rest": 6}, "states_at_the_fermi_level_per_eV_per_atom_of_its_element": {"Zr 4d": 0.47, "V 3d": 0.72, "P 3p": 0.076}}, "ground_state": {"method": "r²SCAN", "program": "our DFT code", "energy_above_hull_meV_per_atom": 0, "magnetic_order": "ferrimagnetic", "kind_of_order_is_decided_in_this_method": false}, "notes_on_the_results": {"notes": ["Within 1.5 eV of the Fermi level the density of states, per eV and atom and averaged over about 0.1 eV, is highest (1.55) at the upper end of that range. Within 1.5 eV of the Fermi level it is lowest (0.48) at +0.15 eV.", "The remaining notes are on the crystal's structure and ground state.", "The magnetic order is undecided, since the lowest states are too close to rank with confidence. DFT often gives a metal weak moments that the real one lacks, so this one's may not be real."]}, "run_times": {"this_property": ["Our DFT code, r²SCAN single point with density of states (21 atoms, 176 k-points, 1,280-point k-mesh for the density of states, spin-polarised): 3.3 min on 16 vCPUs (AMD EPYC)."]}}